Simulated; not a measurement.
{"formula": "Na2U3Po6", "space_group": "C2/m", "property": "plasma frequency and Fermi velocity", "method": {"name": "r²SCAN+rVV10", "program": "The DFT code and BoltzTraP2 26.3.1", "known_error": "In our tests on 28 metals, its plasma frequencies missed the measured ones by 13% in the median and were mostly too high, most of all in the magnets Fe and FeSn, at 1.7 and 2.6 times the measured."}, "notes": ["BoltzTraP2 interpolated the bands from 2948 irreducible k-points. The sums over the Fermi surface are at 300 K, without spin–orbit coupling. The plasma frequency is Drude's, unscreened. All electrons are taken to have one mean free path λ, which isn't calculated. Correlations that make electrons heavier are left out.", "In reality an actinide's 5f bands are much changed by spin–orbit coupling and by correlation, which are left out, so these figures are only a rough guide wherever those bands reach the Fermi level.", "These are the figures of the magnetic order that is given, and can change much with that order.", "The remaining notes are on the crystal's structure and ground state.", "Nearly all the compounds of Po from which the hull is built are copies of like elements' compounds, so a missing competing phase is likelier than usual.", "A partly filled 5f shell has several states in r²SCAN, and a calculation can end in one that is up to 0.1 eV per atom above the lowest, with another gap and another ranking of the magnetic orders. In our tests, r²SCAN's volumes for metals with moments on uranium ran from 4% too small to 7% too large.", "DFT can miss strong correlation in the 5f bands of uranium, so the real states at the Fermi level may be quite different.", "r²SCAN+rVV10 can give a metal moments that are too large, or that the real one lacks, and can choose the wrong order."], "caution": "The crystal's structure or ground state is in some doubt; see the notes after the results.", "structure": {"cell": {"a": 7.798, "b": 13.494, "c": 8.1, "beta": 108.81}, "sites": [["Na", "4g", 0, 0.1659, 0], ["U", "2c", 0, 0, 0.5], ["U", "4h", 0, 0.3319, 0.5], ["Po", "4i", 0.2563, 0, 0.2545], ["Po", "8j", 0.252, 0.1641, 0.7477]], "relaxed_in": "r²SCAN+rVV10", "starting_structure": "a guess, made by putting other elements into another crystal's structure, with its cell estimated from like compounds, by learned potentials and a fit to DFT's volumes"}, "values": {"plasma_frequency_eV": 1.94, "rms_fermi_velocity_1e5_m_per_s": 3.45, "resistivity_times_mean_free_path_1e-16_ohm_m2": 47.4, "lowest_plasma_frequency_eV": 0.36, "highest_plasma_frequency_eV": 2.37, "resistivity_times_mean_free_path_along_best_axis_1e-16_ohm_m2": 31.9, "resistivity_times_mean_free_path_along_worst_axis_1e-16_ohm_m2": null, "spin_polarisation_of_current_percent": 100}, "ground_state": {"method": "r²SCAN+rVV10", "program": "dft", "energy_above_hull_meV_per_atom": 23, "magnetic_order": "ferromagnetic", "kind_of_order_is_decided_in_this_method": false}, "notes_on_the_results": {"notes": ["The plasma frequency is 2.37 eV along b, 2.36 along a and 0.36 normal to the ab plane, with a root mean square of 1.94.", "The resistivity times λ is 31.9 × 10⁻¹⁶ Ω m² along b, 32.1 along a and 1300 normal to the ab plane, with a harmonic mean of 47.4. A product of over 999 isn't given as a value, since it is only rough, and the k-mesh's noise can make it far too low.", "The mean plasma frequency is 1.94 eV for the majority spin and 0.00 eV for the minority spin, which add in squares. In these sums the two spins have 0.44 and 0.00 states per eV and atom. With one relaxation time, the current's spin polarisation is 100%, in favour of the majority spin.", "The remaining notes are on the crystal's structure and ground state.", "The ground state's moments on uranium are the spins alone, without the orbital moments that spin–orbit coupling brings. The real moments on uranium, and their order, may be quite different, and in many such metals they vanish.", "The magnetic order is undecided, since the lowest states are too close to rank with confidence."]}, "run_times": {"this_property": ["r²SCAN+rVV10 single point with band energies, 14 runs (11 atoms, 384 k-points, spin-polarised): from 2.8 min (bands at 159 k-points) to 9.1 min (bands at 424 k-points) on 16 vCPUs, summing to 69 min.", "BoltzTraP2, band interpolation and Boltzmann transport, 5 runs (11 atoms, 6 bands): from 3 s (63 irreducible k-points) to 61 s (2,948 irreducible k-points) on 4 vCPUs (AMD EPYC), summing to 77 s.", "Together these used 19 vCPU-hours."]}}